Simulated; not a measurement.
{"formula": "Rb4Tl2S5", "space_group": "P-1", "property": "orbital make-up of the electronic states", "method": {"name": "r²SCAN+rVV10, with Löwdin's projections of the states", "program": "our DFT code", "known_error": "In our tests on 61 crystals, our DFT code and VASP agreed within 0.05 eV on a centre and 1 point on a share nine times in ten, but another choice of orbitals often changes a share by 10 to 60% of itself, and typically moves a centre by 0.1 eV, or by 0.3 for an early metal's d and 0.7 for a metal's p."}, "notes": ["Our DFT code projects the states on free atoms' orbitals, made orthogonal by Löwdin's method, and our own script averages over energy, so counts and shares are approximate.", "A shell's centre is the mean energy of the middle 80% of its filled states, over all its element's atoms, and its marks are the means around their 10% and 90% points. Its count includes its share of the bonds, so a formally empty shell has one too.", "Energies are from the valence-band top, and states are counted down to −17 eV. A shell may have gaps between its marks, so its centre is a mean and needn't be a level. Weight in a distant band can pull a mark far out, and the centre too.", "The shares of the highest filled and the lowest empty state are means over any states that are degenerate with them. Those within 0.3 eV can differ, since a flatter band nearby can outweigh that state.", "The rest of the states lies in shells that aren't named, such as most elements' outer s, or in no orbital, as between the atoms. At the lowest empty state it is so large that the named shells are a poor description. Most metals' empty p shells aren't projected on, so their neighbours' counts and shares take in part of that weight.", "These states are calculated without spin–orbit coupling, which would split Rb 4p and Tl 6p.", "The remaining notes are on the crystal's structure and ground state.", "The gap in r²SCAN+rVV10 is typically 20 to 30% too narrow, by our tests."], "structure": {"cell": {"a": 7.534, "b": 9.355, "c": 10.999, "alpha": 73.41, "beta": 70.25, "gamma": 86.76}, "sites": [["Rb", "2i", 0.0102, 0.2906, 0.4077], ["Rb", "2i", 0.0445, 0.6793, 0.0473], ["Rb", "2i", 0.2633, 0.9748, 0.1665], ["Rb", "2i", 0.3854, 0.3133, 0.5879], ["Tl", "2i", 0.3775, 0.9036, 0.678], ["Tl", "2i", 0.4682, 0.5176, 0.1595], ["S", "2i", 0.2257, 0.021, 0.8576], ["S", "2i", 0.2291, 0.6175, 0.3248], ["S", "2i", 0.2764, 0.0206, 0.4639], ["S", "2i", 0.2956, 0.6215, 0.7326], ["S", "2i", 0.3154, 0.34, 0.0756]], "relaxed_in": "r²SCAN+rVV10", "starting_structure": "a guess, made by putting other elements into another crystal's structure, and relaxing or resizing it with learned potentials"}, "values": {"filled_shells": {"Rb 4p": {"electrons_per_atom": 6.0, "centre_eV": -10.32, "lower_mark_eV": -10.7, "upper_mark_eV": -9.8}, "Tl 6s": {"electrons_per_atom": 1.2, "centre_eV": -6.18, "lower_mark_eV": -12.1, "upper_mark_eV": -4.8}, "Tl 6p": {"electrons_per_atom": 1.6, "centre_eV": null, "lower_mark_eV": null, "upper_mark_eV": -1.4}, "S 3p": {"electrons_per_atom": 4.9, "centre_eV": -1.2, "lower_mark_eV": -3.7, "upper_mark_eV": -0.4}}, "shares_within_0.3_eV_of_the_valence_band_top_percent": {"S 3p": 94, "Tl 6p": 1, "the rest": 5}, "shares_within_0.3_eV_of_the_conduction_band_bottom_percent": {"S 3p": 39, "Tl 6s": 21, "Tl 6p": 2, "the rest": 38}, "shares_of_the_highest_filled_state_percent": {"S 3p": 95, "Tl 6p": 1, "the rest": 4}, "shares_of_the_lowest_empty_state_percent": {"S 3p": 33, "Tl 6s": 19, "Tl 6p": 1, "the rest": 47}}, "ground_state": {"method": "r²SCAN+rVV10", "program": "our DFT code", "energy_above_hull_meV_per_atom": 0, "magnetic_order": "none"}, "notes_on_the_results": {"notes": ["Part of Tl 6p lies far down, among the s bands, which pull its lower mark down to −12.4 eV, and can pull its centre too, which comes out at −4.92 eV, so neither is given as a value.", "The highest energy at which Rb 4p holds most of the states is −9.90 eV, with no empty range between that and the next filled states."]}, "run_times": {"this_property": ["Our DFT code, r²SCAN+rVV10 single point with density of states (22 atoms, 36 k-points, 336-point k-mesh for the density of states): 3.7 min on 16 vCPUs (Intel Xeon)."]}}